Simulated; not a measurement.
{"title": "Electromigration barriers: the Si vacancy in Rh2Si", "crystal": {"formula": "Rh2Si", "structure": "space group Pnma", "space group": "Pnma (62)", "r²SCAN conventional cell's edges in Å, and its angles": [5.46, 3.923, 7.362, 90.0, 90.0, 90.0]}, "method": "Plane-wave PAW DFT in our DFT code, in a periodic cell of 96 sites, at the perfect crystal's lattice at 0 K, with no spin–orbit coupling or zero-point energy. The learned potential PET-MAD proposed the starting structures, and gives none of the values. Structures and vibrations are r²SCAN's, without spin, with 0.25 eV of Gaussian smearing and k-points about 0.23 Å⁻¹ apart. Energies are single points on an interpolated mesh that is three times as fine, extrapolated from 0.15 eV of smearing to none, each with a search for lower electronic and magnetic states at 0.40 Å⁻¹. PBEsol and RPBE take those structures, scaled to their own volumes of the crystal. The smooth cutoff's middle is 450 eV in r²SCAN and 360 eV in the others. Each energy is corrected to zero pressure, by r²SCAN's stress and bulk modulus.", "lab_check": "This method missed its lab check. The main method differed from the measured values of 12 energies of vacancies' formation and migration by 12% on average; 5 elements' activation energies of self-diffusion by 3% on average; 5 elements' diffusion coefficients at high temperatures by a factor of 6.9 on average (all too low); 7 tracers' activation energies in compounds by 27% on average (5 too high); and 4 tracers' diffusion coefficients in compounds by a factor of 110 on average (all too low). Those are in Al, Co, Cu, Mo, MoSi2, Ni2Si, Ni3Al, NiAl, TiAl and W, and we found no firm value for Ru, Rh or Ir. Only the compounds' tracers were outside our limits. Compounds were taken as exactly stoichiometric, though a slight excess of one element can move their energies by more than these misses.", "our_tests": "In r²SCAN, in five or six crystals of high symmetry, cells of over twice the size moved 24 single defects' formation energies by 2% on average (0.13 eV at most), and 10 vacancies' barriers by 2% (0.08 eV). One of those cells' 9 searches for an interstitial missed its lowest form, by 0.2 eV. Denser k-points moved such energies by under 1% on average, and prefactors by up to threefold. A second search, on another potential, repeated 20 of 20 defects' barriers, and VASP's single points differed on 13 by under 1% on average (0.04 eV at most). A search can still miss a lower form or route. ", "about": "As this defect travels it carries 1 Si atom the other way. A migration barrier is the highest saddle of the lowest route found on which the defect advances without end, over the lowest form that has the same atoms, which needn't lie on that route. How much it carries depends on its number too, so the activation energy adds its formation energy, with atoms taken from or given to the bulk. That is an effective energy at 300 °C, with the chemical potentials that the bulk's single defects set at the exact composition. Rates are from classical harmonic transition-state theory, with the forms in equilibrium with each other, and are poor for barriers under about 0.15 eV. All methods use r²SCAN's vibrations of all the free atoms, in which any mode under 1.0 THz counts as that, but for a saddle's unstable one. Diffusion is that of a walk on the listed hops. A hop with no prefactor of its own takes that of r²SCAN's limiting one, and a form with no vibrations of its own takes the entropy of r²SCAN's lowest. The walk's count of parallel paths can be threefold off. The temperatures stand for a working chip, an accelerated test and the hottest step in making its wiring, at zero pressure. The current's force isn't calculated here. Lengths are in Å, volumes in Å³, charges in e and moments in μB. Bader charges are rough, and are left out where the program found their basins unstable.", "search": {"about": "The potential tried hops of near atoms of either element into an empty site, and of two in a chain where one alone fell back. The defect had to stay within about 5 Å across, with at most three further misplaced atoms or empty sites. It sought no saddle over 7 eV. r²SCAN screened the likely hops by single points, and refined the lowest routes by climbing-image elastic bands.", "on the potential": {"forms": 75, "elastic bands": 335}, "in r²SCAN": {"single points": 35, "relaxations": 3, "elastic bands": 4}}, "effective formation energy of its lowest form, eV": {"r²SCAN": 1.43, "PBEsol": 1.71, "RPBE": 1.35, "spread": "0.36 eV, or 24% of their mean size"}, "supercell": [[-10.9202, 0.0, 0.0], [-5.4601, -7.8453, -7.3621], [5.4601, -7.8453, 7.3621]], "perfect crystal, in r²SCAN": {"Si": {"mean Bader charge": 1.01, "mean Bader volume": 9.3}, "Rh": {"mean Bader charge": -0.51, "mean Bader volume": 15.1}}, "forms, with energies over each method's lowest": [{"form": 1, "energy, eV": {"r²SCAN": 0.0, "PBEsol": 0.0, "RPBE": 0.0}, "in r²SCAN": {"parts": [{"part": "Si vacancy", "neighbours": {"Rh": "1 at 2.25, 1 at 2.36, 2 at 2.39, 3 at 2.51, 2 at 2.79"}, "neighbours in the perfect cell": {"Rh": "1 at 2.39, 1 at 2.41, 2 at 2.44, 3 at 2.48, 2 at 2.80"}, "neighbours' mean Bader charges": {"Rh": -0.41}}], "structure": {"elements, in order": "Si31Rh64", "positions": [[-4.1674, -8.8427, 4.4586], [-3.873, -10.7872, 0.8225], [-6.9632, -0.9731, -0.7676], [-1.2032, -6.8584, 2.9133], [-4.256, -4.9106, 4.4561], [-3.9393, -6.8714, 0.7864], [-6.9566, -12.7361, -0.7731], [-6.7079, -10.7875, -4.4731], [-9.716, -8.8186, -2.9061], [-3.9451, -2.9419, 0.7781], [-6.9564, -8.8385, -0.7731], [-6.6628, -6.8711, -4.4489], [-9.627, -4.8867, -2.9033], [-3.9395, -14.7032, 0.7865], [-6.9631, -4.9109, -0.7677], [-6.7618, -10.7873, 2.876], [1.0996, -8.8392, 4.404], [-9.51, -10.7872, 0.802], [-1.5152, -0.9961, -0.8066], [-6.6958, -6.8866, 2.8988], [1.2348, -4.8929, 4.465], [-9.4313, -6.8679, 0.7813], [-1.5225, -12.7554, -0.7636], [-12.1111, -10.7873, -4.4437], [-4.2255, -8.8366, -2.8971], [-9.4108, -2.9421, 0.7784], [-1.5228, -8.8192, -0.7636], [-12.1563, -6.8427, -4.4634], [-4.3607, -4.89, -2.9582], [-9.4311, -14.7068, 0.7812], [-1.5153, -4.8875, -0.8068], [-5.3114, -8.8407, 2.2831], [-5.606, -2.942, -2.187], [-2.5758, -8.7995, 1.4789], [-8.3096, -2.9421, -1.4648], [-3.4568, -10.7874, 3.179], [-1.7816, -8.8586, 4.1931], [-0.9421, -10.7872, 0.5548], [-10.0526, -0.9939, -0.5318], [-5.3209, -4.9168, 2.2343], [-0.1265, -6.8305, 5.1374], [-2.5923, -4.8866, 1.4458], [-2.8594, -6.8907, 5.9089], [-3.5734, -6.8687, 3.1718], [-1.8755, -4.8932, 4.2093], [-0.8845, -6.8363, 0.5051], [-10.0657, -12.7649, -0.5251], [-10.781, -8.8124, -5.1278], [-5.5942, -10.7874, -2.2408], [-8.0523, -8.8426, -5.9163], [-8.3312, -10.7872, -1.3983], [-9.0879, -10.7873, -4.1802], [-7.3354, -8.8362, -3.1529], [-0.8657, -2.942, 0.4991], [-10.0659, -8.8096, -0.5252], [-5.3114, -12.7341, 2.2834], [-5.5866, -6.8989, -2.2246], [-2.5758, -12.7749, 1.479], [-8.3195, -6.8387, -1.4534], [-9.033, -6.8607, -4.1904], [-7.2415, -4.8708, -3.169], [-0.8842, -14.7382, 0.5052], [-10.0528, -4.8903, -0.5318], [0.1231, -8.7927, 2.1767], [-11.0411, -2.9421, -2.3263], [-8.0509, -8.8502, 1.4339], [-2.8733, -2.9419, -1.4468], [1.7757, -10.7871, 3.1591], [-7.3961, -8.8359, 4.1886], [-6.2732, -10.7874, 0.5314], [-4.5843, -0.9665, -0.5228], [0.1377, -4.8914, 2.2425], [-5.5998, -6.8954, 5.1029], [-8.0506, -4.9137, 1.4333], [2.5912, -6.8554, 5.9152], [1.8502, -6.8589, 3.1597], [-7.3098, -4.9128, 4.2003], [-6.3163, -6.884, 0.5207], [-4.5707, -12.7324, -0.4962], [-5.3223, -8.8382, -5.1197], [-11.0639, -10.7873, -2.1965], [-13.5108, -8.8157, -5.9288], [-2.8671, -10.7875, -1.4536], [-3.5725, -10.7874, -4.2042], [-12.7701, -8.8166, -3.1618], [-6.3164, -2.9419, 0.5159], [-4.5706, -8.8424, -0.4963], [0.123, -12.7815, 2.1769], [-11.0599, -6.8337, -2.2596], [-8.051, -12.7245, 1.4339], [-2.8689, -6.8738, -1.4469], [-3.6102, -6.8705, -4.2024], [-12.8566, -4.8934, -3.1736], [-6.3165, -14.6905, 0.5208], [-4.5842, -4.9173, -0.5228]]}}}, {"form": 2, "energy, eV": {"r²SCAN": 1.44, "PBEsol": 1.37, "RPBE": 1.34}, "in r²SCAN": {"parts": [{"part": "Rh vacancy", "site's multiplicity and symmetry": "4, .m."}, {"part": "Rh on Si's site", "moment": 0.53}], "the parts' distances from each other, from an antisite's lattice site": [2.44]}}, {"form": 3, "energy, eV": {"r²SCAN": 2.54, "PBEsol": 2.5, "RPBE": 2.38}, "in r²SCAN": {"parts": [{"part": "Rh vacancy", "site's multiplicity and symmetry": "4, .m."}, {"part": "Si on Rh's site", "site's multiplicity and symmetry": "4, .m."}, "Rh on Si's site", "Rh on Si's site"], "the parts' distances from each other, from an antisite's lattice site": [2.8, 2.48, 2.48, 2.44, 2.44, 3.92], "other atoms far off any site, with that distance": [["Rh", 0.72], ["Rh", 0.72]]}}], "hops, with energies likewise": [{"hop": 1, "from form": 2, "to form": 1, "moves": ["Rh goes 2.23 Å, from Si's site to Rh's site"], "saddle, eV": {"r²SCAN": 1.82, "PBEsol": 1.72, "RPBE": 1.67}}, {"hop": 2, "from form": 1, "to form": 1, "moves": ["Si goes 3.28 Å along about ⟨20-1⟩, from Si's site to Si's site"], "saddle, eV": {"r²SCAN": 2.63, "PBEsol": 2.79, "RPBE": 2.44}, "r²SCAN Vineyard prefactor from form 1, THz": 5.6}, {"hop": 3, "from form": 2, "to form": 3, "moves": ["Si goes 2.48 Å, from Si's site to Rh's site", "Rh goes 1.71 Å, from Rh's site to Si's site"], "saddle, eV": {"r²SCAN": 2.92, "PBEsol": 2.89, "RPBE": 2.72}, "r²SCAN Vineyard prefactor from form 1, THz": 53.0}, {"hop": 4, "from form": 1, "to form": 1, "moves": ["Si goes 3.27 Å along about ⟨221⟩, from Si's site to Si's site"], "saddle, eV": {"r²SCAN": 3.16, "PBEsol": 3.21, "RPBE": 2.91}, "r²SCAN Vineyard prefactor from form 1, THz": 13.0}], "directions": {"along a": {"the hops in one period of r²SCAN's route, each in some orientation and sense": [2, 2], "limiting hop": {"r²SCAN": 2, "PBEsol": 2, "RPBE": 2}, "migration barrier, eV": {"r²SCAN": 2.63, "PBEsol": 2.79, "RPBE": 2.44, "spread": "0.35 eV, or 14% of their mean size"}, "activation energy, with its formation, eV": {"r²SCAN": 4.06, "PBEsol": 4.51, "RPBE": 3.79, "spread": "0.72 eV, or 17% of their mean size"}, "r²SCAN migration volume": 7.7, "rates": {"r²SCAN unstable mode, i THz": 5.5, "r²SCAN Vineyard prefactor from form 1, in the fixed cell, THz": 5.6, "modes too soft to be harmonic, which count as 1.0 THz, with a slightly unstable one negative": [1.0], "prefactor with thermal expansion, as used, THz": 300.0, "log10 of the passages over one such saddle each way, per second, over the number of defects in the lowest form": {"100 °C": {"r²SCAN": -21.0, "PBEsol": -23.3, "RPBE": -18.5, "spread": 4.8}, "300 °C": {"r²SCAN": -8.6, "PBEsol": -10.1, "RPBE": -7.0, "spread": 3.1}, "400 °C": {"r²SCAN": -5.2, "PBEsol": -6.4, "RPBE": -3.8, "spread": 2.6}}}, "log10 of the defect's own diffusion coefficient at 300 °C, in cm²/s": {"r²SCAN": -23.7, "PBEsol": -25.2, "RPBE": -22.1}, "limiting saddle, in r²SCAN": {"moving atoms": [{"element": "Si", "off the straight line": 0.15, "neighbours": {"Rh": "1 at 2.16, 3 at 2.22"}, "Bader charge": 1.67, "Bader volume": 9.2}], "structure": {"elements, in order": "Si31Rh64", "positions": [[-4.2356, -8.8376, 4.4404], [-3.8308, -10.7873, 0.7351], [-6.9714, -0.9746, -0.819], [-1.3479, -6.8133, 2.9101], [-4.2688, -4.8768, 4.5078], [-3.9591, -6.8675, 0.7717], [-7.0336, -12.7242, -0.7419], [-6.6894, -10.7873, -4.4759], [-9.7289, -8.8526, -2.8543], [-3.9787, -2.942, 0.796], [-7.0337, -8.8505, -0.7418], [-6.8081, -6.9161, -4.4519], [-9.6958, -4.8917, -2.9218], [-3.959, -14.7072, 0.7716], [-6.9714, -4.9093, -0.8191], [-6.6415, -10.7873, 2.8487], [1.2617, -8.8, 4.5037], [-10.7732, -10.7874, 2.0082], [-1.4974, -0.995, -0.7606], [-6.6026, -6.8757, 2.8972], [1.2294, -4.892, 4.4583], [-9.3999, -6.8883, 0.7865], [-1.5124, -12.8163, -0.815], [-12.1468, -10.7873, -4.4901], [-4.2307, -8.8373, -2.9037], [-9.3803, -2.942, 0.7338], [-1.5122, -8.7583, -0.815], [-12.0627, -6.8536, -4.4648], [-4.1983, -4.9293, -2.8584], [-9.4, -14.6864, 0.7865], [-1.4973, -4.889, -0.7605], [-5.3027, -8.8355, 2.2118], [-5.6176, -2.9421, -2.2394], [-2.5978, -8.7524, 1.4665], [-8.3229, -2.9419, -1.4923], [-3.522, -10.7873, 3.1281], [-1.8772, -8.8577, 4.1723], [-1.1507, -10.7873, 0.2785], [-10.0413, -0.9737, -0.5335], [-5.3287, -4.8785, 2.2222], [-0.134, -6.8612, 5.0744], [-2.595, -4.8955, 1.4478], [-2.8743, -6.858, 5.9182], [-3.6788, -6.8426, 3.1888], [-1.9029, -4.8867, 4.2109], [-0.8671, -6.8387, 0.5213], [-10.0533, -12.6832, -0.444], [-10.7888, -8.8509, -5.1399], [-5.645, -10.7873, -2.2627], [-8.0551, -8.8338, -5.9142], [-8.3534, -10.7874, -1.4237], [-9.0693, -10.7873, -4.1865], [-7.363, -8.8427, -3.1512], [-0.8288, -2.942, 0.5319], [-10.0532, -8.8914, -0.444], [-5.3027, -12.7391, 2.2118], [-5.5941, -6.868, -2.2877], [-2.5979, -12.8222, 1.4665], [-8.3344, -6.8713, -1.4441], [-9.139, -6.8867, -4.1733], [-7.3374, -4.8716, -3.1899], [-0.8672, -14.736, 0.5213], [-10.0412, -4.9102, -0.5335], [0.1823, -8.5913, 2.319], [-11.0172, -2.9419, -2.2775], [-8.0208, -8.8342, 1.4791], [-2.8403, -2.942, -1.397], [1.9473, -10.7873, 3.3047], [-7.2657, -8.8157, 4.2142], [-6.2947, -10.7873, 0.4941], [-4.6041, -0.9789, -0.5137], [0.1413, -4.9315, 2.2633], [-5.6003, -6.8203, 5.1788], [-8.0498, -4.9027, 1.4133], [2.5877, -6.8771, 5.9236], [1.9751, -6.8276, 3.1761], [-7.3035, -4.8878, 4.182], [-6.3292, -6.8683, 0.4974], [-4.6114, -12.7432, -0.5343], [-5.3187, -8.7977, -5.0988], [-11.061, -10.7873, -2.2288], [-13.5099, -8.8265, -5.9489], [-2.994, -10.7873, -1.5995], [-3.6027, -10.7873, -4.2521], [-12.7635, -8.8414, -3.1801], [-6.3428, -2.942, 0.4782], [-4.6115, -8.8315, -0.5342], [0.1822, -12.9835, 2.3191], [-11.0604, -6.9089, -2.1833], [-8.0208, -12.7405, 1.479], [-2.8723, -6.8522, -1.4384], [-3.485, -6.9016, -4.186], [-12.7258, -4.9135, -3.1479], [-6.3291, -14.7063, 0.4975], [-4.6042, -4.9051, -0.5136]]}}}, "along b": {"the hops in one period of r²SCAN's route, each in some orientation and sense": [3, 3, 1, 1], "limiting hop": {"r²SCAN": 3, "PBEsol": 3, "RPBE": 3}, "migration barrier, eV": {"r²SCAN": 2.92, "PBEsol": 2.89, "RPBE": 2.72, "spread": "0.21 eV, or 7% of their mean size"}, "activation energy, with its formation, eV": {"r²SCAN": 4.35, "PBEsol": 4.6, "RPBE": 4.06, "spread": "0.54 eV, or 12% of their mean size"}, "r²SCAN migration volume": 3.4, "rates": {"r²SCAN unstable mode, i THz": 2.3, "r²SCAN Vineyard prefactor from form 1, in the fixed cell, THz": 53.0, "prefactor with thermal expansion, as used, THz": 310.0, "log10 of the passages over one such saddle each way, per second, over the number of defects in the lowest form": {"100 °C": {"r²SCAN": -25.0, "PBEsol": -24.6, "RPBE": -22.2, "spread": 2.8}, "300 °C": {"r²SCAN": -11.2, "PBEsol": -11.0, "RPBE": -9.4, "spread": 1.8}, "400 °C": {"r²SCAN": -7.4, "PBEsol": -7.2, "RPBE": -5.8, "spread": 1.6}}}, "log10 of the defect's own diffusion coefficient at 300 °C, in cm²/s": {"r²SCAN": -26.3, "PBEsol": -26.1, "RPBE": -24.5}, "limiting saddle, in r²SCAN": {"moving atoms": [{"element": "Si", "off the straight line": 0.09, "neighbours": {"Rh": "1 at 2.34, 2 at 2.41, 2 at 2.63, 1 at 2.73, 1 at 2.80, 1 at 2.89, 1 at 2.97", "Si": "1 at 2.58, 1 at 2.64"}, "Bader charge": 0.8, "Bader volume": 10.6}, {"element": "Rh", "off the straight line": 0.09, "neighbours": {"Si": "1 at 2.34, 1 at 2.53, 1 at 2.80", "Rh": "1 at 2.55, 2 at 2.59, 2 at 2.75"}, "Bader charge": -0.29, "Bader volume": 16.4}], "structure": {"elements, in order": "Si31Rh64", "positions": [[-4.5379, -8.8175, 4.447], [-3.9622, -10.789, 0.8114], [-6.888, -0.9776, -0.6717], [-1.9838, -8.7194, 4.1101], [-4.1149, -4.9532, 4.4385], [-3.8975, -6.8735, 0.817], [-6.9719, -12.7765, -0.7692], [-6.6377, -10.8126, -4.4362], [-9.6668, -8.8008, -2.8967], [-3.8771, -2.9637, 0.7947], [-7.0279, -8.8052, -0.7531], [-6.6769, -6.8349, -4.4491], [-9.6198, -4.8488, -2.8857], [-3.8943, -14.6494, 0.8068], [-6.9384, -4.8625, -0.7652], [-6.784, -10.782, 2.8588], [1.2233, -8.8039, 4.4654], [-9.4079, -10.7806, 0.7596], [-1.5761, -0.9727, -0.7693], [-6.6923, -6.8458, 2.8597], [1.1182, -4.9126, 4.4356], [-9.4785, -6.8338, 0.7971], [-1.5178, -12.7274, -0.8021], [-12.1561, -10.8002, -4.4499], [-4.2558, -8.8181, -2.9279], [-9.4664, -2.9342, 0.7761], [-1.4432, -8.8181, -0.8813], [-12.1357, -6.8312, -4.453], [-4.3414, -4.8771, -2.9416], [-9.4524, -14.7155, 0.7627], [-1.5588, -4.8866, -0.7943], [-5.3162, -8.8351, 2.186], [-5.5927, -2.8839, -2.0929], [-2.5938, -8.8661, 1.2921], [-8.2737, -2.8191, -1.4167], [-3.5386, -10.6569, 3.2653], [-0.9915, -10.4995, 2.8333], [-0.8406, -10.7886, 0.3721], [-10.1241, -0.9724, -0.5291], [-5.2849, -4.9421, 2.3113], [-0.1673, -6.9601, 5.1402], [-2.576, -4.9319, 1.5004], [-2.8055, -6.979, 5.9069], [-3.4463, -7.0237, 3.2124], [-1.7626, -4.9928, 4.2009], [-0.9345, -6.8388, 0.4123], [-10.0276, -12.7743, -0.5602], [-10.7591, -8.8132, -5.076], [-5.5882, -10.7813, -2.2337], [-8.0481, -8.8018, -5.8704], [-8.3071, -10.8216, -1.4714], [-8.9958, -10.8033, -4.1923], [-7.3045, -8.8107, -3.1402], [-0.9264, -2.9445, 0.5199], [-10.0032, -8.8082, -0.5152], [-5.3103, -12.6722, 2.3051], [-5.5936, -6.8337, -2.2407], [-2.5729, -12.6607, 1.464], [-8.3155, -6.7987, -1.4326], [-9.0269, -6.8096, -4.1761], [-7.2476, -4.8005, -3.1444], [-0.9224, -14.6828, 0.4988], [-10.0738, -4.8664, -0.5262], [-0.3214, -8.0443, 2.6109], [-11.093, -2.9927, -2.2756], [-8.0531, -8.7936, 1.4386], [-2.8869, -2.9151, -1.4668], [1.7303, -10.7459, 3.1705], [-7.3055, -8.8137, 4.1621], [-6.3387, -10.7828, 0.4993], [-4.5293, -0.9596, -0.4584], [0.1335, -4.9377, 2.1911], [-5.5999, -6.7893, 5.0582], [-8.0388, -4.8966, 1.4315], [2.5845, -6.8556, 5.8999], [1.8875, -6.8176, 3.1926], [-7.3831, -4.8731, 4.2004], [-6.2904, -6.8427, 0.5074], [-4.5839, -12.736, -0.5186], [-5.3425, -8.8151, -5.1383], [-11.0266, -10.772, -2.2873], [-13.5263, -8.827, -5.9437], [-2.8987, -10.7533, -1.4651], [-3.6337, -10.7897, -4.2229], [-12.8056, -8.8237, -3.2123], [-6.2559, -2.9533, 0.5777], [-4.6457, -8.8147, -0.5586], [0.1564, -12.8191, 2.1678], [-11.0617, -6.8472, -2.2601], [-8.0567, -12.7234, 1.4403], [-2.8968, -6.8876, -1.4862], [-3.5955, -6.873, -4.2257], [-12.8705, -4.8939, -3.1669], [-6.2819, -14.6809, 0.5574], [-4.5334, -4.9242, -0.4954]]}}}, "along c": {"the hops in one period of r²SCAN's route, each in some orientation and sense": [4, 2, 4, 2], "limiting hop": {"r²SCAN": 4, "PBEsol": 4, "RPBE": 4}, "migration barrier, eV": {"r²SCAN": 3.16, "PBEsol": 3.21, "RPBE": 2.91, "spread": "0.30 eV, or 10% of their mean size"}, "activation energy, with its formation, eV": {"r²SCAN": 4.59, "PBEsol": 4.92, "RPBE": 4.26, "spread": "0.66 eV, or 14% of their mean size"}, "r²SCAN migration volume": 7.5, "rates": {"r²SCAN unstable mode, i THz": 6.4, "r²SCAN Vineyard prefactor from form 1, in the fixed cell, THz": 13.0, "modes too soft to be harmonic, which count as 1.0 THz, with a slightly unstable one negative": [0.9], "prefactor with thermal expansion, as used, THz": 640.0, "log10 of the passages over one such saddle each way, per second, over the number of defects in the lowest form": {"100 °C": {"r²SCAN": -27.9, "PBEsol": -28.6, "RPBE": -24.5, "spread": 4.1}, "300 °C": {"r²SCAN": -13.0, "PBEsol": -13.4, "RPBE": -10.8, "spread": 2.6}, "400 °C": {"r²SCAN": -8.9, "PBEsol": -9.2, "RPBE": -7.0, "spread": 2.2}}}, "log10 of the defect's own diffusion coefficient at 300 °C, in cm²/s": {"r²SCAN": -27.9, "PBEsol": -28.3, "RPBE": -25.7}, "limiting saddle, in r²SCAN": {"moving atoms": [{"element": "Si", "off the straight line": 0.22, "neighbours": {"Rh": "1 at 2.12, 1 at 2.14, 1 at 2.22, 1 at 2.32"}, "Bader charge": 1.73, "Bader volume": 9.1}], "structure": {"elements, in order": "Si31Rh64", "positions": [[-4.5082, -8.8351, 4.4276], [-3.8559, -10.7731, 0.8281], [-6.9343, -0.9672, -0.6936], [-1.173, -6.9227, 2.929], [-4.21, -4.9154, 4.4965], [-3.9088, -6.9157, 0.8239], [-6.8989, -12.7507, -0.7915], [-6.6946, -10.7969, -4.4634], [-9.7315, -8.8154, -3.0033], [-3.9499, -2.9618, 0.7754], [-6.923, -8.8455, -0.8066], [-6.6559, -6.8645, -4.4331], [-9.61, -4.8762, -2.9028], [-3.8921, -14.7039, 0.7534], [-6.9552, -4.9227, -0.7366], [-6.7161, -10.7885, 2.8607], [-0.1966, -9.6883, 3.6761], [-9.4467, -10.7746, 0.7567], [-1.5786, -1.0003, -0.809], [-6.7162, -6.8834, 2.9012], [1.1963, -4.9406, 4.4319], [-9.3557, -6.8383, 0.7089], [-1.5745, -12.7468, -0.7544], [-12.1106, -10.7981, -4.3944], [-4.2027, -8.8328, -2.9049], [-9.4295, -2.9362, 0.7921], [-1.4877, -8.8132, -0.771], [-12.1499, -6.8335, -4.4772], [-4.3182, -4.9111, -2.9396], [-9.4848, -14.6935, 0.8043], [-1.5411, -4.873, -0.8142], [-5.3063, -8.8195, 2.2014], [-5.5912, -3.0904, -1.9444], [-2.5223, -8.7938, 1.5138], [-8.3364, -2.998, -1.3929], [-3.5261, -10.7435, 3.2154], [-2.0842, -8.7737, 4.3961], [-0.9032, -10.771, 0.5307], [-10.0838, -0.9792, -0.5304], [-5.3326, -4.9462, 2.2821], [-0.1329, -6.8818, 5.1405], [-2.5812, -4.9041, 1.472], [-2.8884, -6.7845, 6.0025], [-3.5832, -6.8809, 3.2088], [-1.8432, -4.9175, 4.1952], [-0.8891, -6.8058, 0.4502], [-10.1196, -12.7319, -0.4961], [-10.7785, -8.8134, -5.1647], [-5.576, -10.7916, -2.2536], [-8.0578, -8.8588, -5.9036], [-8.309, -10.8265, -1.4258], [-9.0765, -10.8107, -4.1909], [-7.3403, -8.8397, -3.1593], [-0.8784, -2.9464, 0.5108], [-9.9984, -8.7979, -0.6656], [-5.3039, -12.7218, 2.277], [-5.5744, -6.8905, -2.227], [-2.5805, -12.7312, 1.4922], [-8.2971, -6.8078, -1.4974], [-9.022, -6.8437, -4.2203], [-7.242, -4.8543, -3.1721], [-0.9385, -14.7285, 0.5072], [-10.0654, -4.8977, -0.5159], [0.2504, -8.6742, 1.8656], [-11.0669, -3.0053, -2.2651], [-8.0058, -8.8489, 1.3996], [-2.88, -2.9529, -1.4568], [1.788, -10.7752, 3.1514], [-7.3052, -8.8505, 4.1575], [-6.254, -10.7997, 0.5053], [-4.5527, -0.9797, -0.525], [0.1337, -4.9105, 2.2281], [-5.625, -6.8281, 5.1353], [-8.0591, -4.9395, 1.471], [2.5779, -6.8879, 5.8653], [1.842, -6.9224, 3.1488], [-7.357, -4.9173, 4.2123], [-6.3183, -6.8871, 0.5075], [-4.5266, -12.7364, -0.5178], [-5.3288, -8.8302, -5.1208], [-11.0526, -10.8044, -2.2162], [-13.5219, -8.7995, -5.926], [-2.8484, -10.7628, -1.4583], [-3.5782, -10.7906, -4.2059], [-12.7394, -8.8101, -3.175], [-6.3395, -2.9618, 0.6045], [-4.5449, -8.837, -0.5038], [0.1274, -12.8066, 2.1833], [-11.0468, -6.8014, -2.2921], [-8.0481, -12.7234, 1.417], [-2.8536, -6.8812, -1.4639], [-3.5947, -6.873, -4.2035], [-12.8589, -4.8777, -3.1941], [-6.2751, -14.6842, 0.528], [-4.529, -4.9837, -0.4432]]}}}}, "for reference, copper's vacancy, calculated alike": {"migration barrier, eV": {"r²SCAN": 0.81, "PBEsol": 0.82, "RPBE": 0.69}, "activation energy, with its formation, eV": {"r²SCAN": 1.96, "PBEsol": 2.07, "RPBE": 1.68}}, "run_times": ["r²SCAN relaxation of the crystal, and its stresses in each functional, in our DFT code (12 atoms): 176 s on 16 vCPUs (AMD EPYC).", "r²SCAN relaxation in our DFT code (96 atoms): 24 s on 16 vCPUs (AMD EPYC).", "r²SCAN single point, with a search for lower electronic states, in our DFT code (96 atoms): 372 s on 16 vCPUs (AMD EPYC).", "PBEsol single point, with a search for lower electronic states, in our DFT code (96 atoms): 232 s on 16 vCPUs (AMD EPYC).", "RPBE single point, with a search for lower electronic states, in our DFT code (96 atoms): 174 s on 16 vCPUs (AMD EPYC).", "r²SCAN vibrations in our DFT code, 6 runs (95 to 96 atoms): 31 to 1,066 s each on one H200.", "search for forms and paths on a learned potential (95 atoms): 2,096 s on 16 vCPUs (AMD EPYC).", "r²SCAN single points on proposed structures in our DFT code, 6 runs (95 atoms): 353 to 525 s each on 16 vCPUs (AMD EPYC).", "r²SCAN relaxation in our DFT code, 3 runs (95 atoms): 11 to 14 s each on one H200.", "r²SCAN climbing-image elastic band in our DFT code, 4 runs (95 atoms): 31 to 49 s each on one H200.", "r²SCAN single point, with a search for lower electronic states, in our DFT code, 7 runs (95 atoms): 18 to 35 s each on one H200.", "PBEsol single point, with a search for lower electronic states, in our DFT code, 7 runs (95 atoms): 14 to 20 s each on one H200.", "RPBE single point, with a search for lower electronic states, in our DFT code, 7 runs (95 atoms): 13 to 25 s each on one H200."]}